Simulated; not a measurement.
{"formula": "EuScAs", "space_group": "I4/mmm", "property": "Bader charges", "method": {"name": "r²SCAN, with Bader's analysis of the density", "program": "our DFT code", "known_error": "In our tests on over 100 crystals, our DFT code's and VASP's mean charges of an element differed by 0.01 e in the median, and by about 0.3 e at most, in perchlorates, where our DFT code's match a calculation with all the electrons."}, "notes": ["A Bader charge is not an oxidation state: in a salt it's usually smaller, and in an alloy it also counts how the atoms share the space.", "Our own script averages the atoms' charges, and gives any maximum of the density on a bond between two like atoms of a non-metal or metalloid to those atoms.", "Electrons between the atoms, as in an electride, count as an atom's unless the density has a maximum there.", "The remaining notes are on the crystal's structure and ground state.", "r²SCAN can make the volume of a compound of divalent Eu 5% too small.", "r²SCAN can give a metal moments that are too large, or that the real one lacks, and can choose the wrong order."], "caution": "The crystal's structure or ground state is in some doubt; see the notes after the results.", "values": {"mean_charges_e": {"Eu": 1.11, "Sc": 0.94, "As": -2.04}, "mean_basin_volumes_Å3": {"Eu": 23.2, "Sc": 16.3, "As": 34.1}}, "structure": {"cell": {"a": 4.316, "c": 15.817}, "sites": [["Eu", "4e", 0, 0, 0.1785], ["Sc", "4c", 0, 0.5, 0], ["As", "4e", 0, 0, 0.3801]], "relaxed_in": "r²SCAN", "starting_structure": "a guess, made by putting other elements into another crystal's structure, and relaxing or resizing it with learned potentials"}, "ground_state": {"method": "r²SCAN", "program": "our DFT code", "energy_above_hull_meV_per_atom": 0, "magnetic_order": "ferromagnetic"}, "notes_on_the_results": {"notes": ["The remaining notes are on the crystal's structure and ground state.", "r²SCAN puts europium's filled 4f states too high, which often closes a gap, and then makes its magnetic order unreliable. In that functional the crystal's electrons nearly fill whole bands, so the real one may well be a semiconductor."]}, "run_times": {"this_property": ["Our DFT code, r²SCAN single point with Bader charges (6 atoms, 576 k-points, spin-polarised): 41 s on 4 vCPUs (Intel Xeon)."]}}